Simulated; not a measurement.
{"property": "wetting of a surface by a metal: the energies of its first pseudomorphic layers", "metal": "Nb", "substrate": "Al(111)", "series": ["Whole layers on Al(111), by the metal", "Whole layers of Nb, by the substrate"], "slab": "The slab was cut from the bulk crystal, and its lowest 2 atoms are held. Its cell has 8 atoms.", "method": "Plane-wave PAW DFT, with a dipole correction, a 17×17 k-mesh and 0.15 eV of Gaussian smearing, from which the energies are extrapolated to none. r²SCAN+rVV10 (cutoff 450 eV) chose the structures. PBEsol (420 eV), rev-vdW-DF2 (420 eV) and RPBE (420 eV) relaxed those again wherever they give a value, with no wider search. Each of these has its own lattice constant. In the DFT code each final energy had a search for lower electronic states with collinear spins, which doesn't try every magnetic order. There is no spin–orbit, zero-point or thermal term, and no vibrations were calculated. The free atom is in each method's lowest state, which needn't be the real atom's.", "search": "Each layer has one atom in the face's smallest cell. It was relaxed from each deep hollow of the best stack so far. Each method then relaxed the best again from a shifted start with no symmetry, while the other places may be saddles. The buried layer began as the first, with its atom and the substrate's top one swapped. The face's smallest cell allows nothing with a longer period, such as a slightly denser or looser layer, a dislocation, a ripple, or an alloy or antiferromagnetic order within a layer, any of which could lie lower. The clean face is unreconstructed too, which favours wetting where the real one reconstructs.", "definitions": "A layer's energy is the best stack's with it less the best without it, for each atom, over the unstrained bulk metal. If the first is negative, a whole layer is lower than large islands on this bare surface, so the metal wets it in equilibrium. If it's positive, this pseudomorphic layer alone doesn't wet.", "known_errors": "This method missed our own mark against measurements. In r²SCAN+rVV10 the first layer's sign gave the observed growth in 29 of 35 pairs, and wrongly said 'wets' in 1 and 'does not wet' in 5, while guessing that metals alone are wetted gets 29. Most of the latter misses are cobalt's. Real growth needn't be in equilibrium, and no nitride or carbide was among those pairs. On twelve of their own faces, metals' layers, which should be zero, were within 0.04 eV of it (about 1% of their cohesive energies). The smallest cell can hold a layer that isn't stable. Growing a stack layer by layer can miss a lower one. ", "doubts": ["Some of these results are doubtful; see the notes after them."], "layers'_energies_over_the_bulk_metal_eV": {"layer 1": {"r²SCAN+rVV10": 0.71, "PBEsol": 0.68, "rev-vdW-DF2": 0.7, "RPBE": 0.62}, "layer 2": {"r²SCAN+rVV10": 0.13, "PBEsol": 0.09, "rev-vdW-DF2": 0.08, "RPBE": 0.07}, "layer 3": {"r²SCAN+rVV10": 0.21, "PBEsol": 0.18, "rev-vdW-DF2": 0.17, "RPBE": 0.17}}, "agreement_on_the_sign": {"layer 1": "all 4 methods agree", "layer 2": "all 4 methods agree", "layer 3": "all 4 methods agree"}, "first_layer's_change_of_the_surface_energy_J_per_m2": {"r²SCAN+rVV10": 1.65, "PBEsol": 1.56, "rev-vdW-DF2": 1.58, "RPBE": 1.39}, "first_layer's_binding_against_free_atoms_eV": {"r²SCAN+rVV10": 6.05, "PBEsol": 7.02, "rev-vdW-DF2": 6.65, "RPBE": 5.77}, "first_layer_buried_under_the_substrate's_top_layer_over_lying_on_it_eV": {"r²SCAN+rVV10": -0.93, "PBEsol": -0.88, "rev-vdW-DF2": -0.89, "RPBE": -0.84}, "free_atom's_unpaired_electrons": {"r²SCAN+rVV10": 5.0, "PBEsol": 5.0, "rev-vdW-DF2": 5.0, "RPBE": 5.0}, "bulk_metal_cohesive_energy_eV": {"r²SCAN+rVV10": 6.76, "PBEsol": 7.7, "rev-vdW-DF2": 7.34, "RPBE": 6.39}, "in_r²SCAN+rVV10": {"surface_cell_ang": [[2.821, 0.0], [1.41, 2.443]], "bulk_metal": "bcc, with a = 3.294 Å", "principal_strains_of_the_layers_percent": {"against its own bcc (110)": [4.9, -14.4], "against fcc (111) at the same volume per atom": [-3.9, -3.9]}, "clean_slab": {"work_function_eV": 4.18}, "with 1 layer": {"neighbours_beneath_from_the_first_layer_up": ["3 Al at 2.81 Å, and straight above Al at a depth of 6.91 Å"], "top_layer's_other_places_over_this_one_eV": {"3 Al at 2.81 Å, and straight above Al at a depth of 4.59 Å": 0.08}, "Hirshfeld_moments_from_the_first_layer_up_muB": [0.0], "top_layer's_d_band_centre_within_-10_to_8_eV_of_the_Fermi_level_eV": 0.77, "work_function_eV": 5.55, "atoms_ang": ["Al 1.410 0.814 2.000", "Al 2.821 1.629 4.303", "Al 0.000 0.000 6.608", "Al 1.410 0.814 8.922", "Al 2.821 1.628 11.228", "Al 0.000 -0.001 13.544", "Al 1.410 0.813 15.842", "Al 2.821 1.627 18.159", "Nb 4.232 2.441 20.452"]}, "with 2 layers": {"neighbours_beneath_from_the_first_layer_up": ["1 Al at 2.85 Å and 2 Al at 2.86 Å, and straight above Al at a depth of 6.97 Å", "2 Nb at 2.84 Å"], "top_layer's_other_places_over_this_one_eV": {"1 Nb at 2.84 Å and 2 Nb at 3.15 Å": 0.15}, "Hirshfeld_moments_from_the_first_layer_up_muB": [0.0, 0.0], "top_layer's_d_band_centre_within_-10_to_8_eV_of_the_Fermi_level_eV": 0.88, "work_function_eV": 4.94, "atoms_ang": ["Al 1.410 0.814 2.000", "Al 2.821 1.629 4.303", "Al 0.002 -0.002 6.609", "Al 1.413 0.811 8.923", "Al 2.830 1.621 11.230", "Al 0.005 -0.006 13.541", "Al 1.421 0.804 15.841", "Al 2.816 1.627 18.162", "Nb 4.234 2.437 20.511", "Nb 7.729 3.676 22.981"]}, "with 3 layers": {"neighbours_beneath_from_the_first_layer_up": ["2 Al at 2.85 Å and 1 Al at 2.86 Å, and straight above Al at a depth of 6.97 Å", "2 Nb at 2.89 Å", "2 Nb at 2.83 Å, and straight above Nb at a depth of 4.98 Å"], "top_layer's_other_places_over_this_one_eV": {"1 Nb at 2.85 Å and 1 Nb at 2.87 Å": 0.03, "2 Nb at 2.85 Å": 0.09}, "Hirshfeld_moments_from_the_first_layer_up_muB": [0.0, 0.0, 0.0], "top_layer's_d_band_centre_within_-10_to_8_eV_of_the_Fermi_level_eV": 0.86, "work_function_eV": 4.93, "atoms_ang": ["Al 1.410 0.814 2.000", "Al 2.821 1.629 4.303", "Al 0.007 -0.001 6.613", "Al 1.419 0.815 8.929", "Al 2.836 1.627 11.237", "Al 0.004 0.004 13.552", "Al 1.419 0.816 15.858", "Al 2.815 1.638 18.179", "Nb 4.218 2.455 20.523", "Nb 7.723 3.689 23.044", "Nb 11.246 4.913 25.499"]}, "with the buried layer": {"top_atoms_ang": ["Al 0.000 0.006 13.471", "Al 1.410 0.822 15.785", "Nb 2.821 1.636 18.093", "Al 5.642 3.265 20.481"]}}, "notes_on_the_results": {"doubts": ["The program questioned the state or energy of the free atom in PBEsol (fractionally_occupied_shell) and the free atom in rev-vdW-DF2 (fractionally_occupied_shell)."]}, "run_times": ["r²SCAN+rVV10 relaxation of a bulk metal in the DFT code, 2 runs (1 atoms): 7 to 10 s each on 8 vCPUs (AMD EPYC).", "r²SCAN+rVV10 relaxation of a clean slab (8 atoms): 24 s on 16 vCPUs (AMD EPYC).", "r²SCAN+rVV10 relaxation of whole layers, with the search for lower states, in the DFT code, 11 runs (9 to 11 atoms): 74 to 267 s each on 8 vCPUs (AMD EPYC).", "r²SCAN+rVV10 relaxation of whole layers from a shifted start, with no symmetry, in the DFT code, 4 runs (9 to 11 atoms): 32 to 154 s each on 8 vCPUs (AMD EPYC).", "PBEsol relaxation of a bulk metal in the DFT code, 2 runs (1 atoms): 5 to 8 s each on 8 vCPUs (AMD EPYC).", "PBEsol relaxation of a clean slab (8 atoms): 3 s on 16 vCPUs (AMD EPYC).", "PBEsol relaxation of whole layers, with the search for lower states, in the DFT code, 4 runs (9 to 11 atoms): 50 to 174 s each on 8 vCPUs (AMD EPYC).", "PBEsol relaxation of whole layers from a shifted start, with no symmetry, in the DFT code, 4 runs (9 to 11 atoms): 25 to 62 s each on 8 vCPUs (AMD EPYC).", "rev-vdW-DF2 relaxation of a bulk metal in the DFT code, 2 runs (1 atoms): 6 to 9 s each on 8 vCPUs (AMD EPYC).", "rev-vdW-DF2 relaxation of a clean slab (8 atoms): 5 s on 16 vCPUs (AMD EPYC).", "rev-vdW-DF2 relaxation of whole layers, with the search for lower states, in the DFT code, 4 runs (9 to 11 atoms): 48 to 133 s each on 8 vCPUs (AMD EPYC).", "rev-vdW-DF2 relaxation of whole layers from a shifted start, with no symmetry, in the DFT code, 4 runs (9 to 11 atoms): 33 to 89 s each on 8 vCPUs (AMD EPYC).", "RPBE relaxation of a bulk metal in the DFT code, 2 runs (1 atoms): 6 to 8 s each on 8 vCPUs (AMD EPYC).", "RPBE relaxation of a clean slab (8 atoms): 4 s on 16 vCPUs (AMD EPYC).", "RPBE relaxation of whole layers, with the search for lower states, in the DFT code, 4 runs (9 to 11 atoms): 40 to 125 s each on 8 vCPUs (AMD EPYC).", "RPBE relaxation of whole layers from a shifted start, with no symmetry, in the DFT code, 4 runs (9 to 11 atoms): 24 to 58 s each on 8 vCPUs (AMD EPYC).", "r²SCAN+rVV10 single point of a clean slab, with the search for lower states, in the DFT code (8 atoms): 26 s on 16 vCPUs (AMD EPYC).", "r²SCAN+rVV10 states of a free atom in the DFT code (1 atoms): 89 s on 8 vCPUs (AMD EPYC).", "PBEsol single point of a clean slab, with the search for lower states, in the DFT code (8 atoms): 18 s on 16 vCPUs (AMD EPYC).", "PBEsol states of a free atom in the DFT code (1 atoms): 28 s on 8 vCPUs (AMD EPYC).", "rev-vdW-DF2 single point of a clean slab, with the search for lower states, in the DFT code (8 atoms): 20 s on 16 vCPUs (AMD EPYC).", "rev-vdW-DF2 states of a free atom in the DFT code (1 atoms): 267 s on 8 vCPUs (AMD EPYC).", "RPBE single point of a clean slab, with the search for lower states, in the DFT code (8 atoms): 19 s on 16 vCPUs (AMD EPYC).", "RPBE states of a free atom in the DFT code (1 atoms): 17 s on 8 vCPUs (AMD EPYC)."]}